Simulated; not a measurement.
{"formula": "Sc3Ru3GaGe2", "space_group": "P-62m", "property": "Bader charges", "method": {"name": "r²SCAN, with Bader's analysis of the density", "program": "our DFT code", "known_error": "In our tests on over 100 crystals, our DFT code's and VASP's mean charges of an element differed by 0.01 e in the median, and by about 0.3 e at most, in perchlorates, where our DFT code's match a calculation with all the electrons."}, "notes": ["A Bader charge is not an oxidation state: in a salt it's usually smaller, and in an alloy it also counts how the atoms share the space.", "Our own script averages the atoms' charges, and gives any maximum of the density on a bond between two like atoms of a non-metal or metalloid to those atoms.", "Electrons between the atoms, as in an electride, count as an atom's unless the density has a maximum there."], "structure": {"cell": {"a": 6.997, "c": 3.415}, "sites": [["Sc", "3f", 0.3944, 0, 0], ["Ru", "3g", 0.7399, 0, 0.5], ["Ga", "1a", 0, 0, 0], ["Ge", "2d", "1/3", "2/3", 0.5]], "relaxed_in": "r²SCAN", "starting_structure": "a guess, made by putting other elements into another crystal's structure, and relaxing or resizing it with learned potentials"}, "values": {"mean_charges_e": {"Sc": 1.58, "Ru": -0.91, "Ga": -0.02, "Ge": -1.0}, "mean_basin_volumes_Å3": {"Sc": 10.2, "Ru": 20.5, "Ga": 12.8, "Ge": 19.9}}, "ground_state": {"method": "r²SCAN", "program": "our DFT code", "energy_above_hull_meV_per_atom": 0, "magnetic_order": "none"}, "run_times": {"this_property": ["Our DFT code, r²SCAN single point with Bader charges (9 atoms, 735 k-points): 38 s on 4 vCPUs (AMD EPYC)."]}}